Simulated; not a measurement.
{"formula": "Ni2VGa", "space_group": "I4/mmm", "property": "altermagnetism and spin splitting", "method": {"name": "r²SCAN", "program": "dft", "known_error": "Its classing of a given order agreed with a second analysis for all 137 antiferromagnets in our tests, so it is as sure as the calculated order and structure."}, "notes": ["The remaining notes are on the crystal's structure and ground state.", "r²SCAN can give a metal moments that are too large, or that the real one lacks, and can choose the wrong order."], "caution": "The crystal's structure or ground state is in some doubt; see the notes after the results.", "values": {"is_altermagnet": false, "largest_spin_moment_within_a_sphere_μB": 1.07}, "structure": {"cell": {"a": 3.912, "c": 6.235}, "sites": [["Ni", "4d", 0, 0.5, 0.25], ["V", "2a", 0, 0, 0], ["Ga", "2b", 0, 0, 0.5]], "relaxed_in": "r²SCAN", "starting_structure": "a guess, made by putting other elements into another crystal's structure, and relaxing or resizing it with learned potentials"}, "ground_state": {"method": "r²SCAN", "program": "dft", "energy_above_hull_meV_per_atom": 10, "magnetic_order": "antiferromagnetic", "kind_of_order_is_decided_in_this_method": false}, "notes_on_the_results": {"notes": ["In the calculated order, spins are parallel out to 3.91 Å, and opposed in all of the V–V pairs at 4.17 Å and in none at 5.53 Å. The real crystal's pattern can be another.", "It isn't an altermagnet, since a translation takes one spin's atoms to the other's, which makes the two spins' bands the same at every k-point. None of the orders that were searched is one.", "The remaining notes are on the crystal's structure and ground state.", "The magnetic order is undecided, since the lowest states are too close to rank with confidence."]}}